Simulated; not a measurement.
{"series": "Selective deposition: each precursor on a layer of SiMe₂(NMe₂)₂ [bis(dimethylamino)dimethylsilane] on amorphous MoO₃ with 4.1 OH per nm² (a model of molybdenum's native oxide)", "what_changes": "the precursor", "about": "These values are gathered from the members' own records, and the series may have further members that aren't given here. A pair of members is compared in the methods that have both. The methods disagree on it if two put it in opposite orders, each by more than any stated margin, and it's otherwise too close to tell if one is within that margin. Signs are counted likewise. A percentage is null where the mean size is within the margin. Agreement between methods doesn't show that they're right.", "quantities": [{"quantity": "the whole precursor's adsorption energy on the full layer, in eV", "methods_and_checks": ["Plane-wave PAW DFT on slabs in the DFT code. Learned potentials proposed the structures, r²SCAN+rVV10 converged them, and any other method is a single point on those. Energies have no zero-point terms. Each member has the fastest of its searched reactions, by transition-state theory at 250 °C and 10 Pa, so the sort can change along the series. A product can fall back until its by-product leaves, or until a further step uses it up, which is assumed to take a second. An H atom that splits off an arriving molecule on a metal is assumed not to return. The layer is one packing in a small periodic cell, on an ideal slab, and a missing molecule repeats in every cell. A real layer has a range of gaps, and boundaries and dirt, and can spread aside to make room. A co-reactant can also change it, as by hydrolysing a silane's remaining ligands. So these numbers don't say whether a real film grows. No barrier in a layer has been checked against a measurement. Forty cases on layers were searched again, from another seed and with twice the effort. In r²SCAN+rVV10, 76 bound states moved by 0.06 eV on average (5% of the binding), and three were lower by 0.2 to 0.9 eV. 126 reactions' tops moved by 0.15 eV (13% of their mean distance from the gas's level): 12 were lower by 0.2 to 1.3 eV, and 14 higher by 0.2 to 1.0. So the fastest rate at 250 °C moved over a hundredfold on 17 of 75 faces. Both searches share their potentials and their rules for sites, and can miss the same path. These are calculated steps on ideal slabs, and no forecast of whether or where a film grows, even where the methods agree. A rule that we built on such steps called 22 of 50 published cases of selective deposition rightly (44%), where always saying “no selectivity” gets 25."], "members": [{"member": "Hf(NMe₂)₄ [tetrakis(dimethylamido)hafnium]", "r²SCAN+rVV10": -1.27, "rev-vdW-DF2": -0.92, "optB88-vdW": -1.46, "HSE06-D3(BJ)": -1.21}, {"member": "HfCl₄ [hafnium tetrachloride]", "r²SCAN+rVV10": -1.15, "rev-vdW-DF2": -0.88, "optB88-vdW": -1.2, "HSE06-D3(BJ)": -0.92}, {"member": "MoCl₅ [molybdenum pentachloride]", "r²SCAN+rVV10": -0.86, "rev-vdW-DF2": -0.73, "optB88-vdW": -0.92, "HSE06-D3(BJ)": -0.85}, {"member": "MoO₂Cl₂ [dichlorodioxomolybdenum]", "r²SCAN+rVV10": -0.77, "rev-vdW-DF2": -0.61, "optB88-vdW": -0.75, "HSE06-D3(BJ)": -0.76}, {"member": "Ru(tmm)(CO)₃ [tricarbonyl(trimethylenemethane)ruthenium]", "r²SCAN+rVV10": -0.56, "rev-vdW-DF2": -0.44, "optB88-vdW": -0.76, "HSE06-D3(BJ)": -0.54}]}, {"quantity": "the energy of the fastest reaction's top on the full layer, from the reactants, in eV", "methods_and_checks": ["Plane-wave PAW DFT on slabs in the DFT code. Learned potentials proposed the structures, r²SCAN+rVV10 converged them, and any other method is a single point on those. Energies have no zero-point terms. Each member has the fastest of its searched reactions, by transition-state theory at 250 °C and 10 Pa, so the sort can change along the series. A product can fall back until its by-product leaves, or until a further step uses it up, which is assumed to take a second. An H atom that splits off an arriving molecule on a metal is assumed not to return. The layer is one packing in a small periodic cell, on an ideal slab, and a missing molecule repeats in every cell. A real layer has a range of gaps, and boundaries and dirt, and can spread aside to make room. A co-reactant can also change it, as by hydrolysing a silane's remaining ligands. So these numbers don't say whether a real film grows. No barrier in a layer has been checked against a measurement. Forty cases on layers were searched again, from another seed and with twice the effort. In r²SCAN+rVV10, 76 bound states moved by 0.06 eV on average (5% of the binding), and three were lower by 0.2 to 0.9 eV. 126 reactions' tops moved by 0.15 eV (13% of their mean distance from the gas's level): 12 were lower by 0.2 to 1.3 eV, and 14 higher by 0.2 to 1.0. So the fastest rate at 250 °C moved over a hundredfold on 17 of 75 faces. Both searches share their potentials and their rules for sites, and can miss the same path. These are calculated steps on ideal slabs, and no forecast of whether or where a film grows, even where the methods agree. A rule that we built on such steps called 22 of 50 published cases of selective deposition rightly (44%), where always saying “no selectivity” gets 25."], "members": [{"member": "Hf(NMe₂)₄ [tetrakis(dimethylamido)hafnium]", "note": "O–H* + Hf(NMe₂)₄ → O–Hf(NMe₂)₃* + HNMe₂. Its top is a constrained structure, and no saddle.", "r²SCAN+rVV10": -1.32, "rev-vdW-DF2": -0.81, "optB88-vdW": -1.38, "HSE06-D3(BJ)": -1.1}, {"member": "HfCl₄ [hafnium tetrachloride]", "note": "O–H* + HfCl₄ → O–HfCl₃* + HCl. Its top is a constrained structure, and no saddle. Somewhere on its path other bonds changed too, or an inhibitor was pushed up. Its products apart lie higher still.", "r²SCAN+rVV10": -0.73, "rev-vdW-DF2": -0.59, "optB88-vdW": -0.86, "HSE06-D3(BJ)": -0.66}, {"member": "MoCl₅ [molybdenum pentachloride]", "note": "O–H* + MoCl₅ → O–MoCl₄* + HCl. Its top is a constrained structure, and no saddle. Somewhere on its path other bonds changed too, or an inhibitor was pushed up.", "r²SCAN+rVV10": -0.29, "rev-vdW-DF2": -0.09, "optB88-vdW": -0.4, "HSE06-D3(BJ)": -0.16}, {"member": "MoO₂Cl₂ [dichlorodioxomolybdenum]", "note": "O–H* + MoO₂Cl₂ → O–MoO₂Cl* + HCl. Its top is a constrained structure, and no saddle.", "r²SCAN+rVV10": -0.08, "rev-vdW-DF2": 0.17, "optB88-vdW": -0.07, "HSE06-D3(BJ)": 0.27}, {"member": "Ru(tmm)(CO)₃ [tricarbonyl(trimethylenemethane)ruthenium]", "note": "[C₄H₁₂NSi]* + Ru(tmm)(CO)₃ → [C₄H₁₂NSi]Ru(tmm)(CO)₂* + CO, where the inhibitor's group is in square brackets.", "r²SCAN+rVV10": 1.25, "rev-vdW-DF2": 1.27, "optB88-vdW": 0.99, "HSE06-D3(BJ)": 1.28}]}, {"quantity": "the whole precursor's adsorption energy on the layer with one molecule missing, in eV", "methods_and_checks": ["Plane-wave PAW DFT on slabs in the DFT code. Learned potentials proposed the structures, r²SCAN+rVV10 converged them, and any other method is a single point on those. Energies have no zero-point terms. Each member has the fastest of its searched reactions, by transition-state theory at 250 °C and 10 Pa, so the sort can change along the series. A product can fall back until its by-product leaves, or until a further step uses it up, which is assumed to take a second. An H atom that splits off an arriving molecule on a metal is assumed not to return. The layer is one packing in a small periodic cell, on an ideal slab, and a missing molecule repeats in every cell. A real layer has a range of gaps, and boundaries and dirt, and can spread aside to make room. A co-reactant can also change it, as by hydrolysing a silane's remaining ligands. So these numbers don't say whether a real film grows. No barrier in a layer has been checked against a measurement. Forty cases on layers were searched again, from another seed and with twice the effort. In r²SCAN+rVV10, 76 bound states moved by 0.06 eV on average (5% of the binding), and three were lower by 0.2 to 0.9 eV. 126 reactions' tops moved by 0.15 eV (13% of their mean distance from the gas's level): 12 were lower by 0.2 to 1.3 eV, and 14 higher by 0.2 to 1.0. So the fastest rate at 250 °C moved over a hundredfold on 17 of 75 faces. Both searches share their potentials and their rules for sites, and can miss the same path. These are calculated steps on ideal slabs, and no forecast of whether or where a film grows, even where the methods agree. A rule that we built on such steps called 22 of 50 published cases of selective deposition rightly (44%), where always saying “no selectivity” gets 25."], "members": [{"member": "Hf(NMe₂)₄ [tetrakis(dimethylamido)hafnium]", "r²SCAN+rVV10": -2.11, "rev-vdW-DF2": -1.61, "optB88-vdW": -2.13, "HSE06-D3(BJ)": -1.97}, {"member": "HfCl₄ [hafnium tetrachloride]", "r²SCAN+rVV10": -1.18, "rev-vdW-DF2": -1.0, "optB88-vdW": -1.27, "HSE06-D3(BJ)": -1.17}, {"member": "MoCl₅ [molybdenum pentachloride]", "note": "It binds more strongly beyond a barrier to its entry.", "r²SCAN+rVV10": -1.45, "rev-vdW-DF2": -1.24, "optB88-vdW": -1.51, "HSE06-D3(BJ)": -1.44}, {"member": "MoO₂Cl₂ [dichlorodioxomolybdenum]", "r²SCAN+rVV10": -0.76, "rev-vdW-DF2": -0.57, "optB88-vdW": -0.84, "HSE06-D3(BJ)": -0.83}, {"member": "Ru(tmm)(CO)₃ [tricarbonyl(trimethylenemethane)ruthenium]", "r²SCAN+rVV10": -0.87, "rev-vdW-DF2": -0.77, "optB88-vdW": -1.15, "HSE06-D3(BJ)": -0.97}]}, {"quantity": "the energy of the fastest reaction's top on the layer with one molecule missing, from the reactants, in eV", "methods_and_checks": ["Plane-wave PAW DFT on slabs in the DFT code. Learned potentials proposed the structures, r²SCAN+rVV10 converged them, and any other method is a single point on those. Energies have no zero-point terms. Each member has the fastest of its searched reactions, by transition-state theory at 250 °C and 10 Pa, so the sort can change along the series. A product can fall back until its by-product leaves, or until a further step uses it up, which is assumed to take a second. An H atom that splits off an arriving molecule on a metal is assumed not to return. The layer is one packing in a small periodic cell, on an ideal slab, and a missing molecule repeats in every cell. A real layer has a range of gaps, and boundaries and dirt, and can spread aside to make room. A co-reactant can also change it, as by hydrolysing a silane's remaining ligands. So these numbers don't say whether a real film grows. No barrier in a layer has been checked against a measurement. Forty cases on layers were searched again, from another seed and with twice the effort. In r²SCAN+rVV10, 76 bound states moved by 0.06 eV on average (5% of the binding), and three were lower by 0.2 to 0.9 eV. 126 reactions' tops moved by 0.15 eV (13% of their mean distance from the gas's level): 12 were lower by 0.2 to 1.3 eV, and 14 higher by 0.2 to 1.0. So the fastest rate at 250 °C moved over a hundredfold on 17 of 75 faces. Both searches share their potentials and their rules for sites, and can miss the same path. These are calculated steps on ideal slabs, and no forecast of whether or where a film grows, even where the methods agree. A rule that we built on such steps called 22 of 50 published cases of selective deposition rightly (44%), where always saying “no selectivity” gets 25."], "members": [{"member": "Hf(NMe₂)₄ [tetrakis(dimethylamido)hafnium]", "note": "O–H* + Hf(NMe₂)₄ → O–Hf(NMe₂)₃* + HNMe₂. Its top is a constrained structure, and no saddle.", "r²SCAN+rVV10": -1.84, "rev-vdW-DF2": -1.32, "optB88-vdW": -1.85, "HSE06-D3(BJ)": -1.53}, {"member": "HfCl₄ [hafnium tetrachloride]", "note": "O–H* + HfCl₄ → O–HfCl₃* + HCl.", "r²SCAN+rVV10": -0.71, "rev-vdW-DF2": -0.56, "optB88-vdW": -0.74, "HSE06-D3(BJ)": -0.55}, {"member": "MoCl₅ [molybdenum pentachloride]", "note": "O–H* + MoCl₅ → O–MoCl₄* + HCl. Its top is a constrained structure, and no saddle.", "r²SCAN+rVV10": -1.0, "rev-vdW-DF2": -0.83, "optB88-vdW": -1.14, "HSE06-D3(BJ)": -0.99}, {"member": "MoO₂Cl₂ [dichlorodioxomolybdenum]", "note": "O–H* + MoO₂Cl₂ → O–MoO₂Cl* + HCl.", "r²SCAN+rVV10": -0.27, "rev-vdW-DF2": -0.2, "optB88-vdW": -0.36, "HSE06-D3(BJ)": -0.21}, {"member": "Ru(tmm)(CO)₃ [tricarbonyl(trimethylenemethane)ruthenium]", "note": "O–H* + Ru(tmm)(CO)₃ → O–Ru(CO)₃(tmm·H)*. Somewhere on its path other bonds changed too, or an inhibitor was pushed up.", "r²SCAN+rVV10": 0.49, "rev-vdW-DF2": 0.63, "optB88-vdW": 0.26, "HSE06-D3(BJ)": 0.45}]}]}